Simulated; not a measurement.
{"property": "wetting of a surface by a metal: the energies of its first pseudomorphic layers", "metal": "Mo", "substrate": "Pd(110)", "series": ["Whole layers on Pd(110), by the metal", "Whole layers of Mo, by the substrate"], "slab": "The slab was cut from the bulk crystal, and its lowest 3 atoms are held. Its cell has 11 atoms.", "method": "Plane-wave PAW DFT, with a dipole correction, a 17×12 k-mesh shifted off Γ and 0.15 eV of Gaussian smearing, from which the energies are extrapolated to none. r²SCAN+rVV10 (cutoff 450 eV) chose the structures. PBEsol (420 eV), rev-vdW-DF2 (420 eV) and RPBE (420 eV) relaxed those again wherever they give a value, with no wider search. Each of these has its own lattice constant. In the DFT code each final energy had a search for lower electronic states with collinear spins, which doesn't try every magnetic order. There is no spin–orbit, zero-point or thermal term, and no vibrations were calculated. The free atom is in each method's lowest state, which needn't be the real atom's.", "search": "Each layer has one atom in the face's smallest cell. It was relaxed from each deep hollow of the best stack so far. The stacks of two and three were also built whole on the clean slab, with each layer in either of its two deepest places, and relaxed. Each method then relaxed the best again from a shifted start with no symmetry, while the other places may be saddles. The buried layer began as the first, with its atom and the substrate's top one swapped. The face's smallest cell allows nothing with a longer period, such as a slightly denser or looser layer, a dislocation, a ripple, or an alloy or antiferromagnetic order within a layer, any of which could lie lower. The clean face is unreconstructed too, which favours wetting where the real one reconstructs.", "definitions": "A layer's energy is the best stack's with it less the best without it, for each atom, over the unstrained bulk metal. If the first is negative, a whole layer is lower than large islands on this bare surface, so the metal wets it in equilibrium. If it's positive, this pseudomorphic layer alone doesn't wet.", "known_errors": "This method missed our own mark against measurements. In r²SCAN+rVV10 the first layer's sign gave the observed growth in 29 of 35 pairs, and wrongly said 'wets' in 1 and 'does not wet' in 5, while guessing that metals alone are wetted gets 29. Most of the latter misses are cobalt's. Real growth needn't be in equilibrium, and no nitride or carbide was among those pairs. On twelve of their own faces, metals' layers, which should be zero, were within 0.04 eV of it (about 1% of their cohesive energies). The smallest cell can hold a layer that isn't stable. ", "doubts": ["Some of these results are doubtful; see the notes after them."], "layers'_energies_over_the_bulk_metal_eV": {"layer 1": {"r²SCAN+rVV10": 0.92, "PBEsol": 0.76, "rev-vdW-DF2": 0.8, "RPBE": 0.97}, "layer 2": {"r²SCAN+rVV10": 0.06, "PBEsol": 0.05, "rev-vdW-DF2": 0.03, "RPBE": 0.06}, "layer 3": {"r²SCAN+rVV10": 0.44, "PBEsol": 0.37, "rev-vdW-DF2": 0.35, "RPBE": 0.28}}, "agreement_on_the_sign": {"layer 1": "all 4 methods agree", "layer 2": "too close to tell, as a value is within 0.04 eV of zero", "layer 3": "all 4 methods agree"}, "first_layer's_change_of_the_surface_energy_J_per_m2": {"r²SCAN+rVV10": 1.38, "PBEsol": 1.15, "rev-vdW-DF2": 1.19, "RPBE": 1.39}, "first_layer's_binding_against_free_atoms_eV": {"r²SCAN+rVV10": 5.07, "PBEsol": 6.36, "rev-vdW-DF2": 5.96, "RPBE": 4.68}, "first_layer_buried_under_the_substrate's_top_layer_over_lying_on_it_eV": {"r²SCAN+rVV10": -0.92, "PBEsol": -0.99, "rev-vdW-DF2": -0.98, "RPBE": -0.99}, "free_atom's_unpaired_electrons": {"r²SCAN+rVV10": 6.0, "PBEsol": 6.0, "rev-vdW-DF2": 6.0, "RPBE": 6.0}, "bulk_metal_cohesive_energy_eV": {"r²SCAN+rVV10": 5.99, "PBEsol": 7.12, "rev-vdW-DF2": 6.76, "RPBE": 5.65}, "in_r²SCAN+rVV10": {"surface_cell_ang": [[2.751, 0.0], [0.0, 3.89]], "bulk_metal": "bcc, with a = 3.143 Å", "principal_strains_of_the_layers_percent": {"against fcc (110) at the same volume per atom": [-1.8, -1.8]}, "clean_slab": {"work_function_eV": 4.79}, "with 1 layer": {"neighbours_beneath_from_the_first_layer_up": ["1 Pd at 2.54 Å and 4 Pd at 2.63 Å, and straight above Pd at a depth of 2.54 Å"], "bader_charges_from_the_first_layer_up_e": [0.62], "Hirshfeld_moments_from_the_first_layer_up_muB": [0.05], "top_layer's_d_band_centre_within_-10_to_8_eV_of_the_Fermi_level_eV": -0.46, "work_function_eV": 4.15, "atoms_ang": ["Pd 0.000 0.000 2.000", "Pd 1.376 1.945 3.376", "Pd 0.000 0.000 4.751", "Pd 1.376 1.945 6.140", "Pd 0.000 0.000 7.508", "Pd 1.376 1.945 8.889", "Pd 0.000 0.000 10.273", "Pd 1.376 1.945 11.661", "Pd 0.000 0.000 13.025", "Pd 1.376 1.945 14.444", "Pd 0.000 0.000 15.874", "Mo 1.376 1.945 16.986"]}, "with 2 layers": {"neighbours_beneath_from_the_first_layer_up": ["2 Pd at 2.71 Å, 1 Pd at 2.74 Å and 2 Pd at 2.76 Å, and straight above Pd at a depth of 2.74 Å", "2 Mo at 2.55 Å and 1 Pd at 2.75 Å"], "bader_charges_from_the_first_layer_up_e": [0.44, 0.06], "Hirshfeld_moments_from_the_first_layer_up_muB": [-0.03, 0.08], "top_layer's_d_band_centre_within_-10_to_8_eV_of_the_Fermi_level_eV": 0.03, "work_function_eV": 3.92, "atoms_ang": ["Pd 0.000 0.000 2.000", "Pd 1.376 1.945 3.376", "Pd 0.000 0.000 4.751", "Pd 1.376 1.945 6.141", "Pd 0.001 0.000 7.505", "Pd 1.375 1.946 8.888", "Pd 0.000 0.001 10.270", "Pd 1.378 1.946 11.646", "Pd 0.001 0.001 13.034", "Pd 1.373 1.946 14.427", "Pd -0.001 0.000 15.821", "Mo 1.317 1.946 17.163", "Mo 3.168 3.890 18.538"]}, "with 3 layers": {"neighbours_beneath_from_the_first_layer_up": ["3 Pd at 2.71 Å and 2 Pd at 2.74 Å, and straight above Pd at a depth of 2.71 Å", "2 Mo at 2.65 Å, 1 Pd at 2.79 Å and 2 Mo at 2.95 Å", "2 Mo at 2.48 Å and 1 Mo at 2.80 Å"], "top_layer's_other_places_over_this_one_eV": {"1 Mo at 2.57 Å and 4 Mo at 2.68 Å, and straight above Mo at a depth of 2.57 Å": 0.14}, "bader_charges_from_the_first_layer_up_e": [0.54, 0.06, -0.05], "Hirshfeld_moments_from_the_first_layer_up_muB": [0.0, 0.0, 0.01], "top_layer's_d_band_centre_within_-10_to_8_eV_of_the_Fermi_level_eV": -0.12, "work_function_eV": 4.22, "atoms_ang": ["Pd 0.000 0.000 2.000", "Pd 1.376 1.945 3.376", "Pd 0.000 0.000 4.751", "Pd 1.375 1.945 6.141", "Pd 0.000 0.000 7.506", "Pd 1.375 1.945 8.888", "Pd -0.001 0.000 10.271", "Pd 1.374 1.945 11.650", "Pd 0.003 0.000 13.034", "Pd 1.389 1.945 14.438", "Pd 0.021 0.000 15.824", "Mo 1.359 1.945 17.148", "Mo 3.044 3.890 18.600", "Mo 4.891 5.836 19.836"]}, "with the buried layer": {"top_atoms_ang": ["Pd 0.000 0.000 13.070", "Pd 1.376 1.945 14.421", "Mo 0.000 0.000 15.704", "Pd 1.376 1.945 17.096"]}}, "notes_on_the_results": {"doubts": ["The program questioned the state or energy of the stack of 1 in r²SCAN+rVV10 (unconfirmed_state), the stack of 2 in RPBE (unconfirmed_state), the stack of 3 in RPBE (unconfirmed_state), the buried layer in r²SCAN+rVV10 (unconfirmed_state), the clean slab in r²SCAN+rVV10 (unconfirmed_state) and the clean slab in RPBE (unconfirmed_state).", "The clean slab is magnetic in r²SCAN+rVV10 and RPBE, which may be an artefact, and the energies there include whatever of that magnetism the metal quenches."]}, "run_times": ["r²SCAN+rVV10 relaxation of a bulk metal in the DFT code, 2 runs (1 atoms): 9 s each on 8 vCPUs (AMD EPYC).", "r²SCAN+rVV10 relaxation of a clean slab (11 atoms): 249 s on 16 vCPUs (AMD EPYC).", "r²SCAN+rVV10 relaxation of whole layers, with the search for lower states, in the DFT code, 19 runs (12 to 14 atoms): 344 to 6,193 s each on 8 vCPUs (AMD EPYC, Intel Xeon).", "r²SCAN+rVV10 relaxation of whole layers from a shifted start, with no symmetry, in the DFT code, 5 runs (12 to 14 atoms): 105 to 549 s each on 8 vCPUs (AMD EPYC).", "PBEsol relaxation of a bulk metal in the DFT code, 2 runs (1 atoms): 7 s each on 8 vCPUs (AMD EPYC).", "PBEsol relaxation of a clean slab (11 atoms): 46 s on 16 vCPUs (AMD EPYC).", "PBEsol relaxation of whole layers, with the search for lower states, in the DFT code, 4 runs (12 to 14 atoms): 126 to 372 s each on 8 vCPUs (AMD EPYC, Intel Xeon).", "PBEsol relaxation of whole layers from a shifted start, with no symmetry, in the DFT code, 4 runs (12 to 14 atoms): 44 to 74 s each on 8 vCPUs (AMD EPYC).", "rev-vdW-DF2 relaxation of a bulk metal in the DFT code, 2 runs (1 atoms): 7 to 9 s each on 8 vCPUs (AMD EPYC).", "rev-vdW-DF2 relaxation of a clean slab (11 atoms): 37 s on 16 vCPUs (AMD EPYC).", "rev-vdW-DF2 relaxation of whole layers, with the search for lower states, in the DFT code, 4 runs (12 to 14 atoms): 136 to 226 s each on 8 vCPUs (AMD EPYC).", "rev-vdW-DF2 relaxation of whole layers from a shifted start, with no symmetry, in the DFT code, 4 runs (12 to 14 atoms): 45 to 108 s each on 8 vCPUs (AMD EPYC).", "RPBE relaxation of a bulk metal in the DFT code, 2 runs (1 atoms): 7 to 12 s each on 8 vCPUs (AMD EPYC).", "RPBE relaxation of a clean slab (11 atoms): 29 s on 16 vCPUs (AMD EPYC).", "RPBE relaxation of whole layers, with the search for lower states, in the DFT code, 4 runs (12 to 14 atoms): 185 to 278 s each on 8 vCPUs (AMD EPYC).", "RPBE relaxation of whole layers from a shifted start, with no symmetry, in the DFT code, 4 runs (12 to 14 atoms): 78 to 138 s each on 8 vCPUs (AMD EPYC).", "r²SCAN+rVV10 single point of a clean slab, with the search for lower states, in the DFT code (11 atoms): 215 s on 16 vCPUs (AMD EPYC).", "r²SCAN+rVV10 states of a free atom in the DFT code (1 atoms): 25 s on 8 vCPUs (AMD EPYC).", "PBEsol single point of a clean slab, with the search for lower states, in the DFT code (11 atoms): 67 s on 16 vCPUs (AMD EPYC).", "PBEsol states of a free atom in the DFT code (1 atoms): 10 s on 8 vCPUs (AMD EPYC).", "rev-vdW-DF2 single point of a clean slab, with the search for lower states, in the DFT code (11 atoms): 74 s on 16 vCPUs (AMD EPYC).", "rev-vdW-DF2 states of a free atom in the DFT code (1 atoms): 18 s on 8 vCPUs (AMD EPYC).", "RPBE single point of a clean slab, with the search for lower states, in the DFT code (11 atoms): 130 s on 16 vCPUs (AMD EPYC).", "RPBE states of a free atom in the DFT code (1 atoms): 9 s on 8 vCPUs (AMD EPYC)."]}